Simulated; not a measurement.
{"material": "Pbam PbZrO₃(100) on F-43m BAs(110)", "family": "junctions of semiconductors and insulators", "design": {"substrate": "BAs", "film": "PbZrO3", "fit": 1}, "method": "One abrupt interface between two stoichiometric slabs in vacuum, at 0 K, with the film strained to the substrate. Indices are on the axes of each space group's standard setting. Each crystal was relaxed beforehand in r²SCAN+rVV10 in VASP. The learned potential PET-MAD ranked its faces and endings, and with D3 chose the arrangement, and but for magnetic metals and some other magnets set the film's thinning and inner displacements and each slab's far face, which DFT holds as they are. r²SCAN+rVV10 in our DFT code (PAW, 480 eV, dipole correction) relaxed up to 6 Å on each side of the interface, and the same atoms of each slab alone, for up to three pairs of endings. The values are those of the pair with the highest work of separation less the cost of its two cuts, which is the potential's less what the bare slabs gain in DFT. Band edges are those of the unstrained bulk crystals in HSE06, plus any spin–orbit shift from r²SCAN in VASP, lined up by the atoms' potentials in each slab's middle, and followed to the interface along any field there.", "check_against_measurements": {"summary": "The valence offsets were compared with published measurements on 103 pairs, whatever face was measured, and the conduction offsets on 40, many of them derived from measured gaps. They were 0.91 and 0.93 eV off (root mean square). Half of the valence offsets were within 0.38 eV, but 19 missed by over 1 eV, and the worst by 3.9 eV. Sorted afterwards, those with a face that is said to be made neutral by a partly filled plane, or with a warning of a field, did no better than predicting no change, and those with a gap of over 6 eV were about 1.2 eV off. The work and the dipole are unchecked. About a fifth of the library was added after this comparison: most of its magnets, ordered alloys and semimetals, every crystal of over 24 atoms, and those with Pr, Nd or a noble gas.", "properties": {"valence offset": {"bar": "missed, with a mean error in a change of 0.92 eV, against a bar of 0.35 and 1.76 for predicting no change", "least_change_taken_as_resolved": "0.95 eV"}, "conduction offset": {"bar": "missed, with a mean error in a change of 0.70 eV, against a bar of 0.35 and 1.42 for predicting no change", "least_change_taken_as_resolved": "0.95 eV"}}}, "known_limit": "Our DFT code often warns that a k-mesh, which is shifted off Γ, lacks the crystal's symmetry. For 107 bulk crystals with that warning, the HSE06 gaps were within 0.1 eV of VASP's. Its effect on the slabs is untested.", "warnings": ["Only those faces of PbZrO₃ that have small cells were tried, so it may have one of lower energy.", "Nothing tests how far the two crystals would react in time, or whether this interface could be grown. Other faces, endings or oxygen contents can give very different values."], "caution": "Some of these results are doubtful; see the notes after them.", "substrate": {"formula": "BAs", "space_group": "F-43m", "lattice_lengths_A": [4.78, 4.78, 4.78], "face": "(110)", "cells_in_the_ending": 1, "outer_planes_before_relaxing": "BAs, BAs at 1.7 Å", "on_the_relaxed_bare_face": "each element's outermost atom lies at a depth of 0.0 Å for As and 0.5 Å for B", "hse06_gap_eV": 1.75, "r2scan_rvv10_gap_without_spin_orbit_coupling_eV": 1.34, "spin_orbit_coupling_included": true, "bare_ionisation_energy_eV": 5.45, "bare_electron_affinity_eV": 3.69}, "film": {"formula": "PbZrO3", "space_group": "Pbam", "lattice_lengths_A": [5.88, 11.804, 8.193], "face": "(100)", "cells_in_the_ending": 1, "outer_planes_before_relaxing": "O₂, Pb₂Zr₂ at 0.4 Å, O₆ at 1.7 Å, O₂ at 1.9 Å (the cut goes through a plane of Pb₃Zr₄O₃, and leaves it partly filled, with Pb₂Zr₂O)", "on_the_relaxed_bare_face": "each element's outermost atom lies at a depth of 0.0 Å for O, 0.6 Å for Zr and 0.7 Å for Pb", "note": "The lattice lengths are the unstrained crystal's, and the bare levels the strained film's.", "hse06_gap_eV": 3.53, "r2scan_rvv10_gap_without_spin_orbit_coupling_eV": 3.12, "spin_orbit_coupling_included": true, "bare_ionisation_energy_eV": 5.19, "bare_electron_affinity_eV": 1.66}, "fit": "1 cell of PbZrO₃(100) on 6 of BAs(110), with [001] along [1-1-1], in 97.0 Å² and 308 atoms; the film is strained by +1.1% and −0.8% in the plane and +0.2% along its normal", "values": {"valence_offset_eV": -0.92, "conduction_offset_eV": 0.86, "work_of_separation_J_per_m2": 0.67, "shortest_distance_across_A": 1.4, "interface_dipole_eV": -1.17, "alignment": "straddling (type I), with the lower conduction edge in BAs and the higher valence edge in BAs"}, "standard_errors": {"work_of_separation_J_per_m2": 0.02, "valence_offset_eV": 0.02, "conduction_offset_eV": 0.02, "interface_dipole_eV": 0.15, "shortest_distance_across_A": 0.01}, "definitions": {"valence_offset_eV": "The film's valence edge less the substrate's.", "conduction_offset_eV": "The film's conduction edge less the substrate's.", "work_of_separation_J_per_m2": "The energy to part the interface into two relaxed slabs, with the film still strained.", "shortest_distance_across_A": "The shortest distance between an atom of the substrate and one of the film.", "interface_dipole_eV": "How far joining raises the film's levels against the substrate's, from where a common vacuum level puts them.", "standard_errors": "Rough allowances for tied endings, a field in a slab, charge in r²SCAN's bands or a semimetal's gap on the k-mesh. They aren't statistical, and leave out the method's own error."}, "search": ["the learned potential PET-MAD, with D3's dispersion, relaxed 32 placings of 2 pairs of endings, and has a work of separation of 0.74 J/m² for this one", "BAs ends, before relaxing and in one cell of its face, in BAs, BAs at 1.7 Å", "PbZrO₃ ends, before relaxing and in one cell of its face, in O₂, Pb₂Zr₂ at 0.4 Å, O₆ at 1.7 Å, O₂ at 1.9 Å (the cut goes through a plane of Pb₃Zr₄O₃, and leaves it partly filled, with Pb₂Zr₂O)"], "other_endings": ["in the same DFT with PbZrO₃ ending in PbO₂, PbZr₂ at 0.4 Å, O₆ at 1.7 Å, O₂ at 1.9 Å (the cut goes through a plane of Pb₂Zr₄O₂, and leaves it partly filled, with PbZr₂O₂), which ranks 0.02 J/m² behind: valence offset −0.96 eV, conduction offset +0.82 eV, dipole −0.87 eV and work of separation 0.63 J/m², with a bare ionisation energy of 5.54 eV for PbZrO₃ and O–B nearest across (its joined cell's furthest atom, of O, moved 1.74 Å; less sure, for a rearranged joined cell and the start of a reaction or of mixing)", "another pair of endings ties with the first, in this ranking or in the potential's alone, so its values could have come first"], "bonding": "shortest distance across 1.40 Å (O–B, the film's atom first); contacts within 1.17 times their covalent radii and 0.7 Å of both atoms' shortest: O–B 1.0 per nm² at 1.40 Å, Zr–As 2.1 per nm² at 2.79–3.09 Å", "structure": {"cell_A": [[6.761, 4.78, 0.0], [-6.761, 9.561, 0.0], [0.0, 0.0, 60.48]], "symbols": "B As B As B As B As B As B As B As B As B As B As B As B As B As B As B As B As B As B As B As B As B As B As B As B As B As B As B As B As B As B As B As B As B As B As B As B As B As B As B As B As B As B As B As B As B As B As B As B As B As B As B As B As B As B As B As B As B As B As B As B As B As B As B As B As B As B As B As B As B As B As B As B As B As B As B As B As B As B As B As B As B As B As B As B As O O Zr Zr Pb Pb O O O O O O O O O Pb Pb O Zr Zr Zr Zr O Pb Pb O O O O O O O O O O Pb Pb O Zr Zr Zr Zr O Pb Pb O O O O O O O O O O Pb Pb O Zr Zr Zr Zr O Pb Pb O O O O O O O O O O Pb Pb O Zr Zr Zr Zr O Pb Pb O O O O O O O O O O Pb Pb O Zr Zr Zr Zr O Pb Pb O O O O O O O O O O Pb Pb O Zr Zr Zr Zr O Pb Pb O O O O O O O O O Pb Pb Zr Zr O O", "substrate_atoms": 168, "positions_from_the_learned_potential_A": [[-1.69, 6.9, 7.96], [-3.38, 5.9, 7.43], [-3.38, 9.56, 9.26], [-1.69, 8.39, 9.27], [-1.69, 7.16, 10.98], [-3.38, 5.97, 10.96], [-3.38, 4.78, 12.65], [-1.69, 8.37, 12.65], [-1.69, 7.17, 14.34], [-3.38, 5.98, 14.34], [-3.38, 4.78, 16.03], [-1.69, 8.37, 16.03], [-1.69, 7.17, 17.72], [-3.38, 5.98, 17.72], [-3.38, 9.56, 19.41], [-1.69, 8.37, 19.41], [-1.69, 7.17, 21.1], [-3.38, 5.98, 21.1], [-3.38, 4.78, 22.79], [-1.69, 8.37, 22.79], [-1.69, 7.17, 24.48], [-3.38, 5.98, 24.48], [3.38, 9.54, 26.15], [-1.69, 8.36, 26.16], [-1.7, 7.13, 27.83], [-3.39, 5.98, 27.84], [3.36, 9.29, 29.19], [-1.68, 8.26, 29.61], [-1.69, 11.68, 7.96], [-3.38, 10.68, 7.43], [3.38, 4.78, 9.26], [5.07, 3.61, 9.27], [-1.69, 11.94, 10.98], [-3.38, 10.75, 10.96], [-3.38, 9.56, 12.65], [-1.69, 13.15, 12.65], [-1.69, 11.95, 14.34], [-3.38, 10.76, 14.34], [-3.38, 9.56, 16.03], [5.07, 3.59, 16.03], [-1.69, 11.95, 17.72], [-3.38, 10.76, 17.72], [3.38, 4.78, 19.41], [5.07, 3.59, 19.41], [-1.69, 11.95, 21.1], [-3.38, 10.76, 21.1], [-3.38, 9.56, 22.79], [5.07, 3.59, 22.79], [-1.69, 11.95, 24.48], [-3.38, 10.76, 24.48], [-3.38, 9.55, 26.15], [5.07, 3.59, 26.16], [-1.68, 11.93, 27.82], [-3.38, 10.79, 27.85], [-3.36, 9.29, 29.16], [-1.69, 13.12, 29.49], [1.69, 2.12, 7.96], [-0.0, 1.12, 7.43], [-0.0, 4.78, 9.26], [1.69, 3.61, 9.27], [1.69, 2.38, 10.98], [0.0, 1.19, 10.96], [0.0, 0.0, 12.65], [1.69, 3.59, 12.65], [1.69, 2.39, 14.34], [0.0, 1.2, 14.34], [0.0, 0.0, 16.03], [1.69, 3.59, 16.03], [1.69, 2.39, 17.72], [0.0, 1.2, 17.72], [-0.0, 4.78, 19.41], [1.69, 3.59, 19.41], [1.69, 2.39, 21.1], [0.0, 1.2, 21.1], [0.0, 0.0, 22.79], [1.69, 3.59, 22.79], [1.69, 2.39, 24.48], [-0.0, 1.2, 24.48], [0.0, 0.01, 26.21], [1.69, 3.59, 26.16], [1.67, 2.39, 27.86], [0.0, 1.21, 27.93], [0.01, 0.05, 29.72], [1.65, 3.53, 29.68], [1.69, 6.9, 7.96], [-0.0, 5.9, 7.43], [-0.0, 9.56, 9.26], [1.69, 8.39, 9.27], [1.69, 7.16, 10.98], [0.0, 5.97, 10.96], [0.0, 4.78, 12.65], [1.69, 8.37, 12.65], [1.69, 7.17, 14.34], [0.0, 5.98, 14.34], [0.0, 4.78, 16.03], [1.69, 8.37, 16.03], [1.69, 7.17, 17.72], [0.0, 5.98, 17.72], [0.0, 9.56, 19.41], [1.69, 8.37, 19.41], [1.69, 7.17, 21.1], [0.0, 5.98, 21.1], [0.0, 4.78, 22.79], [1.69, 8.37, 22.79], [1.69, 7.17, 24.48], [-0.0, 5.98, 24.48], [0.0, 4.77, 26.15], [1.69, 8.36, 26.17], [1.67, 7.18, 27.87], [-0.0, 5.99, 27.85], [-0.06, 4.52, 29.21], [1.68, 8.29, 29.73], [1.69, 11.68, 7.96], [-0.0, 10.68, 7.43], [-0.0, 14.34, 9.26], [-5.07, 8.39, 9.27], [1.69, 11.94, 10.98], [0.0, 10.75, 10.96], [0.0, 9.56, 12.65], [-5.07, 8.37, 12.65], [-5.07, 7.17, 14.34], [0.0, 10.76, 14.34], [0.0, 9.56, 16.03], [-5.07, 8.37, 16.03], [1.69, 11.95, 17.72], [-0.0, 10.76, 17.72], [-0.0, 14.34, 19.41], [-5.07, 8.37, 19.41], [-5.07, 7.17, 21.1], [-0.0, 10.76, 21.1], [0.0, 9.56, 22.79], [-5.07, 8.37, 22.79], [-5.07, 7.17, 24.48], [-0.0, 10.76, 24.48], [-0.0, 9.55, 26.15], [-5.08, 8.37, 26.16], [-5.06, 7.16, 27.84], [0.01, 10.77, 27.84], [0.02, 9.28, 29.16], [-5.05, 8.34, 29.54], [5.07, 6.9, 7.96], [3.38, 5.9, 7.43], [3.38, 9.56, 9.26], [-1.69, 3.61, 9.27], [5.07, 7.16, 10.98], [3.38, 5.97, 10.96], [3.38, 4.78, 12.65], [-1.69, 3.59, 12.65], [-1.69, 2.39, 14.34], [3.38, 5.98, 14.34], [3.38, 4.78, 16.03], [-1.69, 3.59, 16.03], [5.07, 7.17, 17.72], [3.38, 5.98, 17.72], [3.38, 9.56, 19.41], [-1.69, 3.59, 19.41], [-1.69, 2.39, 21.1], [3.38, 5.98, 21.1], [3.38, 4.78, 22.79], [-1.69, 3.59, 22.79], [5.07, 7.17, 24.48], [3.38, 5.98, 24.48], [3.38, 4.78, 26.16], [-1.69, 3.57, 26.18], [-1.68, 2.39, 27.9], [3.36, 6.02, 27.87], [3.34, 4.52, 29.19], [-1.72, 3.52, 29.74], [1.82, 5.1, 53.05], [-1.49, 2.64, 52.99], [3.66, 6.17, 52.47], [0.21, 3.76, 52.46], [0.39, 7.18, 52.33], [-3.38, 5.19, 52.25], [2.55, 7.43, 51.49], [-0.6, 5.2, 51.45], [-2.7, 7.09, 51.27], [1.4, 9.97, 51.26], [1.04, 2.65, 51.19], [4.39, 5.12, 51.11], [-3.67, 9.84, 50.75], [-1.08, 11.94, 50.96], [0.04, 7.62, 50.11], [-4.6, 7.73, 50.11], [-1.6, 9.99, 51.59], [-3.01, 4.76, 49.84], [1.9, 1.5, 49.68], [5.27, 3.8, 49.71], [-1.57, 6.32, 49.65], [1.78, 8.79, 49.64], [-6.42, 9.63, 49.55], [1.86, 5.12, 49.37], [-1.57, 2.64, 49.32], [3.29, 3.04, 49.26], [-0.46, 5.18, 48.38], [2.58, 7.25, 48.44], [4.66, 5.35, 48.21], [0.65, 2.53, 48.22], [1.14, 9.94, 48.16], [-2.64, 7.43, 48.33], [-0.97, 12.32, 47.96], [-4.08, 10.16, 47.91], [2.02, 4.83, 47.03], [0.12, 0.36, 47.03], [3.55, 2.69, 46.99], [-1.76, 3.01, 46.89], [0.14, 11.09, 46.79], [-3.25, 8.69, 46.79], [3.52, 6.31, 46.7], [0.13, 3.91, 46.69], [-5.14, 7.8, 46.59], [0.17, 7.46, 46.49], [-3.26, 5.14, 46.45], [-1.36, 9.61, 46.45], [2.39, 7.47, 45.45], [-0.57, 5.37, 45.45], [-2.72, 7.28, 45.27], [1.3, 10.12, 45.27], [0.84, 2.62, 45.27], [4.5, 5.22, 45.27], [-3.8, 9.93, 45.08], [-0.84, 12.03, 45.09], [-0.06, 7.78, 44.08], [-4.91, 7.48, 44.08], [-1.59, 9.94, 44.04], [-3.04, 4.82, 43.94], [1.82, 1.53, 43.84], [5.21, 3.93, 43.84], [-1.56, 6.32, 43.75], [1.83, 8.71, 43.75], [-6.42, 9.6, 43.65], [1.79, 5.16, 43.55], [-1.54, 2.7, 43.5], [3.32, 3.0, 43.5], [-0.43, 5.15, 42.5], [2.53, 7.25, 42.5], [4.68, 5.34, 42.32], [0.66, 2.5, 42.32], [1.12, 10.0, 42.33], [-2.54, 7.41, 42.32], [-0.99, 12.25, 42.14], [-3.96, 10.16, 42.14], [2.02, 4.83, 41.14], [0.12, 0.36, 41.13], [3.55, 2.69, 41.1], [-1.76, 3.01, 40.99], [0.14, 11.09, 40.89], [-3.25, 8.69, 40.89], [3.52, 6.31, 40.8], [0.13, 3.91, 40.8], [-5.14, 7.8, 40.7], [0.17, 7.46, 40.6], [-3.26, 5.14, 40.56], [-1.36, 9.61, 40.56], [2.39, 7.47, 39.55], [-0.57, 5.37, 39.55], [-2.72, 7.28, 39.38], [1.3, 10.12, 39.38], [0.84, 2.62, 39.38], [4.5, 5.22, 39.37], [-3.8, 9.93, 39.19], [-0.84, 12.03, 39.19], [-0.06, 7.78, 38.19], [-4.91, 7.48, 38.19], [-1.59, 9.94, 38.15], [-3.04, 4.82, 38.05], [1.82, 1.53, 37.95], [5.21, 3.93, 37.95], [-1.56, 6.32, 37.85], [1.83, 8.71, 37.85], [-6.42, 9.6, 37.76], [1.79, 5.2, 37.6], [-1.5, 2.73, 37.6], [3.39, 2.9, 37.64], [-0.4, 5.15, 36.65], [2.46, 7.24, 36.6], [4.66, 5.37, 36.46], [0.63, 2.51, 36.45], [0.96, 9.89, 36.41], [-2.44, 7.53, 36.48], [-0.91, 12.34, 36.21], [-4.16, 10.12, 36.16], [1.98, 4.94, 35.16], [0.2, 0.36, 35.3], [3.61, 2.58, 35.25], [-1.82, 3.1, 35.24], [0.18, 11.08, 34.98], [-3.21, 8.64, 35.04], [3.55, 6.29, 34.88], [0.15, 4.0, 34.88], [-4.93, 7.51, 34.82], [0.49, 7.6, 34.46], [-2.95, 4.85, 34.24], [-1.83, 10.23, 34.68], [2.6, 7.61, 33.72], [-0.8, 5.16, 33.65], [-2.39, 7.87, 33.34], [0.51, 9.68, 33.48], [0.78, 2.52, 33.54], [4.6, 5.24, 33.47], [-4.47, 9.6, 32.91], [-0.39, 12.33, 33.12], [-4.53, 7.36, 32.37], [-1.49, 9.78, 32.39], [1.68, 1.69, 32.09], [5.11, 3.87, 32.22], [-0.01, 0.57, 31.03], [3.49, 2.67, 32.2]], "relaxed_positions_A": [[-1.69, 6.9, 7.96], [-3.38, 5.9, 7.43], [-3.38, 9.56, 9.26], [-1.69, 8.39, 9.27], [-1.69, 7.16, 10.98], [-3.38, 5.97, 10.96], [-3.38, 4.78, 12.65], [-1.69, 8.37, 12.65], [-1.69, 7.17, 14.34], [-3.38, 5.98, 14.34], [-3.38, 4.78, 16.03], [-1.69, 8.37, 16.03], [-1.69, 7.17, 17.72], [-3.38, 5.98, 17.72], [-3.38, 9.56, 19.41], [-1.69, 8.37, 19.41], [-1.69, 7.17, 21.1], [-3.38, 5.98, 21.1], [-3.38, 4.78, 22.79], [-1.69, 8.37, 22.79], [-1.69, 7.17, 24.48], [-3.38, 5.98, 24.48], [3.38, 9.54, 26.15], [-1.69, 8.36, 26.17], [-1.69, 7.13, 27.82], [-3.39, 5.98, 27.84], [3.37, 9.28, 29.18], [-1.67, 8.23, 29.63], [-1.69, 11.68, 7.96], [-3.38, 10.68, 7.43], [3.38, 4.78, 9.26], [5.07, 3.61, 9.27], [-1.69, 11.94, 10.98], [-3.38, 10.75, 10.96], [-3.38, 9.56, 12.65], [-1.69, 13.15, 12.65], [-1.69, 11.95, 14.34], [-3.38, 10.76, 14.34], [-3.38, 9.56, 16.03], [5.07, 3.59, 16.03], [-1.69, 11.95, 17.72], [-3.38, 10.76, 17.72], [3.38, 4.78, 19.41], [5.07, 3.59, 19.41], [-1.69, 11.95, 21.1], [-3.38, 10.76, 21.1], [-3.38, 9.56, 22.79], [5.07, 3.59, 22.79], [-1.69, 11.95, 24.48], [-3.38, 10.76, 24.48], [-3.38, 9.55, 26.16], [5.08, 3.59, 26.17], [-1.68, 11.94, 27.83], [-3.37, 10.79, 27.85], [-3.35, 9.26, 29.14], [-1.67, 13.13, 29.53], [1.69, 2.12, 7.96], [-0.0, 1.12, 7.43], [-0.0, 4.78, 9.26], [1.69, 3.61, 9.27], [1.69, 2.38, 10.98], [0.0, 1.19, 10.96], [0.0, 0.0, 12.65], [1.69, 3.59, 12.65], [1.69, 2.39, 14.34], [0.0, 1.2, 14.34], [0.0, 0.0, 16.03], [1.69, 3.59, 16.03], [1.69, 2.39, 17.72], [0.0, 1.2, 17.72], [0.0, 4.78, 19.41], [1.69, 3.59, 19.41], [1.69, 2.39, 21.1], [0.0, 1.2, 21.1], [0.0, 0.0, 22.79], [1.69, 3.59, 22.79], [1.69, 2.39, 24.48], [0.0, 1.2, 24.48], [0.0, 0.02, 26.2], [1.7, 3.59, 26.17], [1.68, 2.4, 27.85], [0.01, 1.21, 27.93], [0.03, 0.07, 29.71], [1.66, 3.53, 29.69], [1.69, 6.9, 7.96], [-0.0, 5.9, 7.43], [-0.0, 9.56, 9.26], [1.69, 8.39, 9.27], [1.69, 7.16, 10.98], [0.0, 5.97, 10.96], [0.0, 4.78, 12.65], [1.69, 8.37, 12.65], [1.69, 7.17, 14.34], [0.0, 5.98, 14.34], [0.0, 4.78, 16.03], [1.69, 8.37, 16.03], [1.69, 7.17, 17.72], [0.0, 5.98, 17.72], [0.0, 9.56, 19.41], [1.69, 8.37, 19.41], [1.69, 7.17, 21.1], [0.0, 5.98, 21.1], [0.0, 4.78, 22.79], [1.69, 8.37, 22.79], [1.69, 7.17, 24.48], [0.0, 5.98, 24.48], [0.0, 4.76, 26.15], [1.69, 8.36, 26.17], [1.68, 7.17, 27.87], [-0.0, 5.98, 27.85], [-0.05, 4.51, 29.19], [1.69, 8.28, 29.73], [1.69, 11.68, 7.96], [-0.0, 10.68, 7.43], [-0.0, 14.34, 9.26], [-5.07, 8.39, 9.27], [1.69, 11.94, 10.98], [0.0, 10.75, 10.96], [0.0, 9.56, 12.65], [-5.07, 8.37, 12.65], [-5.07, 7.17, 14.34], [0.0, 10.76, 14.34], [0.0, 9.56, 16.03], [-5.07, 8.37, 16.03], [1.69, 11.95, 17.72], [0.0, 10.76, 17.72], [0.0, 14.34, 19.41], [-5.07, 8.37, 19.41], [-5.07, 7.17, 21.1], [0.0, 10.76, 21.1], [0.0, 9.56, 22.79], [-5.07, 8.37, 22.79], [-5.07, 7.17, 24.48], [0.0, 10.76, 24.48], [-0.0, 9.55, 26.15], [-5.08, 8.37, 26.17], [-5.06, 7.16, 27.84], [0.01, 10.78, 27.85], [0.02, 9.26, 29.15], [-5.05, 8.31, 29.58], [5.07, 6.9, 7.96], [3.38, 5.9, 7.43], [3.38, 9.56, 9.26], [-1.69, 3.61, 9.27], [5.07, 7.16, 10.98], [3.38, 5.97, 10.96], [3.38, 4.78, 12.65], [-1.69, 3.59, 12.65], [-1.69, 2.39, 14.34], [3.38, 5.98, 14.34], [3.38, 4.78, 16.03], [-1.69, 3.59, 16.03], [5.07, 7.17, 17.72], [3.38, 5.98, 17.72], [3.38, 9.56, 19.41], [-1.69, 3.59, 19.41], [-1.69, 2.39, 21.1], [3.38, 5.98, 21.1], [3.38, 4.78, 22.79], [-1.69, 3.59, 22.79], [5.07, 7.17, 24.48], [3.38, 5.98, 24.48], [3.38, 4.78, 26.16], [-1.69, 3.57, 26.18], [-1.68, 2.4, 27.89], [3.37, 6.01, 27.86], [3.35, 4.52, 29.18], [-1.72, 3.51, 29.76], [1.83, 5.07, 53.13], [-1.49, 2.6, 53.07], [3.66, 6.13, 52.55], [0.22, 3.72, 52.54], [0.39, 7.15, 52.41], [-3.38, 5.16, 52.33], [2.56, 7.39, 51.57], [-0.6, 5.17, 51.53], [-2.69, 7.05, 51.35], [1.41, 9.93, 51.34], [1.05, 2.61, 51.27], [4.4, 5.08, 51.18], [-3.67, 9.81, 50.83], [-1.07, 11.9, 51.04], [0.05, 7.58, 50.19], [-4.6, 7.69, 50.19], [-1.6, 9.95, 51.67], [-3.0, 4.73, 49.92], [1.9, 1.46, 49.76], [5.28, 3.76, 49.78], [-1.57, 6.28, 49.73], [1.79, 8.76, 49.72], [-6.42, 9.6, 49.63], [1.86, 5.08, 49.45], [-1.56, 2.61, 49.4], [3.29, 3.01, 49.34], [-0.45, 5.14, 48.45], [2.58, 7.21, 48.51], [4.67, 5.32, 48.28], [0.65, 2.5, 48.3], [1.15, 9.91, 48.24], [-2.64, 7.39, 48.41], [-0.97, 12.28, 48.03], [-4.07, 10.13, 47.99], [2.03, 4.8, 47.11], [0.12, 0.32, 47.11], [3.55, 2.65, 47.07], [-1.75, 2.98, 46.97], [0.15, 11.05, 46.87], [-3.24, 8.66, 46.87], [3.52, 6.27, 46.77], [0.14, 3.88, 46.77], [-5.14, 7.76, 46.67], [0.18, 7.43, 46.57], [-3.26, 5.1, 46.53], [-1.35, 9.58, 46.53], [2.39, 7.43, 45.53], [-0.57, 5.34, 45.52], [-2.71, 7.25, 45.35], [1.3, 10.08, 45.35], [0.85, 2.58, 45.35], [4.5, 5.18, 45.35], [-3.8, 9.89, 45.16], [-0.84, 11.99, 45.17], [-0.06, 7.75, 44.16], [-4.91, 7.45, 44.16], [-1.58, 9.91, 44.12], [-3.04, 4.79, 44.02], [1.82, 1.5, 43.92], [5.21, 3.89, 43.92], [-1.56, 6.28, 43.83], [1.83, 8.67, 43.82], [-6.42, 9.57, 43.73], [1.79, 5.13, 43.62], [-1.53, 2.67, 43.58], [3.33, 2.97, 43.58], [-0.42, 5.12, 42.58], [2.54, 7.21, 42.58], [4.69, 5.3, 42.4], [0.67, 2.47, 42.4], [1.12, 9.96, 42.4], [-2.54, 7.37, 42.4], [-0.99, 12.22, 42.22], [-3.96, 10.12, 42.22], [2.03, 4.8, 41.22], [0.12, 0.32, 41.21], [3.55, 2.65, 41.18], [-1.75, 2.98, 41.07], [0.15, 11.05, 40.97], [-3.24, 8.66, 40.97], [3.52, 6.27, 40.88], [0.14, 3.88, 40.88], [-5.14, 7.76, 40.78], [0.18, 7.43, 40.67], [-3.26, 5.1, 40.64], [-1.35, 9.58, 40.64], [2.39, 7.43, 39.63], [-0.57, 5.34, 39.63], [-2.71, 7.25, 39.45], [1.3, 10.08, 39.46], [0.85, 2.58, 39.46], [4.5, 5.18, 39.45], [-3.8, 9.89, 39.27], [-0.84, 11.99, 39.27], [-0.06, 7.75, 38.27], [-4.91, 7.45, 38.27], [-1.58, 9.91, 38.23], [-3.04, 4.79, 38.12], [1.82, 1.5, 38.02], [5.21, 3.89, 38.03], [-1.56, 6.28, 37.93], [1.83, 8.67, 37.93], [-6.42, 9.57, 37.84], [1.78, 5.17, 37.7], [-1.49, 2.69, 37.7], [3.39, 2.87, 37.69], [-0.4, 5.12, 36.72], [2.46, 7.2, 36.67], [4.67, 5.33, 36.53], [0.63, 2.47, 36.52], [0.96, 9.84, 36.46], [-2.44, 7.49, 36.55], [-0.91, 12.3, 36.28], [-4.16, 10.09, 36.22], [2.0, 4.89, 35.24], [0.18, 0.34, 35.38], [3.59, 2.57, 35.33], [-1.81, 3.07, 35.34], [0.17, 11.05, 35.06], [-3.2, 8.61, 35.14], [3.55, 6.26, 34.97], [0.16, 3.96, 34.96], [-4.93, 7.49, 34.86], [0.5, 7.6, 34.55], [-2.93, 4.82, 34.36], [-1.84, 10.19, 34.75], [2.61, 7.59, 33.8], [-0.8, 5.1, 33.72], [-2.41, 7.85, 33.4], [0.5, 9.66, 33.54], [0.76, 2.45, 33.62], [4.62, 5.23, 33.55], [-4.47, 9.58, 32.92], [-0.45, 12.29, 33.21], [-4.51, 7.32, 32.49], [-1.51, 9.79, 32.5], [1.64, 1.66, 32.15], [5.05, 3.83, 32.31], [0.03, 0.62, 31.0], [3.44, 2.66, 32.23]], "largest_force_eV_per_A": 0.073}, "notes_on_the_results": {"warnings": ["PbZrO₃'s bare levels, and so the dipole, are those of its partly filled plane, and may be far from a real surface's. So may the line-up, where the crystals hardly bond.", "Alone, the slab of PbZrO₃ has rearranged, moving an atom of Pb by 1.6 Å. Its bare levels are that slab's, and the work is measured against it."]}, "run_times": ["structure search with the learned potential PET-MAD and D3 (308 atoms): 1,227 s on 16 vCPUs (AMD EPYC).", "r²SCAN+rVV10 potentials and edges of a bulk crystal in our DFT code, 2 runs (2 to 40 atoms): 4 to 16 s each on 16 vCPUs (AMD EPYC, Intel Xeon).", "HSE06 band edges of a bulk crystal in our DFT code (2 atoms): 8 s on 16 vCPUs (Intel Xeon).", "HSE06 band edges of a bulk crystal in our DFT code (40 atoms): 50 s on 60 vCPUs (AMD EPYC).", "r²SCAN+rVV10 relaxation of a slab in our DFT code, 5 runs (140 to 308 atoms): 101 to 1,965 s each on 16 vCPUs (AMD EPYC, Intel Xeon).", "r²SCAN+rVV10 single point of a slab in our DFT code, 2 runs (308 atoms): 275 to 340 s each on 60 vCPUs (Intel Xeon).", "r²SCAN+rVV10 single point of a slab in our DFT code, 3 runs (140 to 168 atoms): 114 to 176 s each on 16 vCPUs (Intel Xeon)."]}